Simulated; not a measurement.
{"material": "amorphous Si₆₅Y₃₅ oxide", "family": "silicate, aluminate and oxynitride glasses", "design": {"Al": 0, "Mg": 0, "Sr": 0, "La": 0, "Y": 35, "Sc": 0, "Ta": 0, "Ti": 0, "nitrogen": 0}, "nominal_atomic_percent": {"Si": 23.01, "Y": 12.39, "O": 64.6}, "method": "One small cell of this glass, which a learned potential quenched from the melt. r²SCAN in the DFT code relaxed the atoms without spin, in a cell whose volume the potential had set, and HSE06 was run on the result. A gap lies between a cell's highest filled and lowest empty levels at Γ, so tail and defect states count. The formation energy is from the elements' crystals and O₂ and N₂ molecules, with no correction. The quench is many orders of magnitude faster than any real melt's, and the glass has no hydrogen or pores, so a deposited film may be denser or lighter. This composition may crystallise or unmix when it is really melted.", "check_against_measurements": "None of these values has been checked against measurements.", "atoms_in_the_cell": {"O": 51, "Si": 18, "Y": 10}, "shows_crystalline_order": false, "formation_energy_ev_per_atom": -3.206, "r2scan_gap_ev": 4.805, "hse06_gap_ev": 5.907, "relaxation": {"converged": true, "steps": 5, "energy_change_ev": -0.132, "largest_force_left_ev_per_angstrom": 0.041}, "structure_from_the_learned_potential": {"cubic_cell_side_angstrom": 10.358, "positions_angstrom": {"O": [[8.134, 10.126, 7.071], [6.695, 5.217, 5.033], [1.042, 1.014, 0.583], [4.945, 6.784, 6.104], [9.444, 9.278, 9.452], [7.311, 4.014, 2.846], [4.852, 1.46, 7.929], [7.042, 6.529, 0.436], [7.855, 6.708, 3.244], [10.0, 3.006, 5.365], [9.844, 4.556, 0.485], [7.566, 7.405, 6.348], [2.76, 0.621, 6.623], [4.779, 3.143, 2.775], [2.843, 6.323, 7.53], [0.568, 5.614, 2.679], [3.747, 8.772, 7.533], [6.531, 1.862, 1.3], [9.872, 8.555, 2.839], [9.632, 1.319, 3.253], [2.693, 8.838, 4.949], [2.724, 5.839, 4.825], [3.505, 7.539, 9.904], [9.569, 3.952, 8.086], [5.062, 9.846, 5.706], [6.672, 5.407, 7.706], [2.831, 7.247, 2.212], [9.149, 5.341, 6.043], [7.496, 0.757, 9.29], [0.158, 7.045, 0.237], [3.006, 0.281, 9.253], [4.222, 4.288, 6.458], [6.315, 8.678, 9.497], [10.213, 7.707, 5.691], [6.646, 1.553, 3.868], [5.143, 8.396, 1.474], [7.634, 9.345, 4.074], [2.222, 3.035, 3.079], [3.472, 1.741, 1.067], [5.311, 5.835, 2.847], [6.977, 3.354, 9.511], [7.759, 2.857, 6.436], [9.394, 6.956, 8.186], [10.024, 1.237, 8.27], [1.361, 8.233, 8.561], [7.65, 8.835, 1.567], [2.772, 9.529, 1.185], [3.806, 0.784, 3.483], [8.985, 2.021, 0.524], [2.061, 4.965, 0.688], [2.364, 2.65, 8.442]], "Si": [[6.362, 2.662, 2.727], [0.624, 5.612, 1.015], [10.304, 7.883, 9.209], [6.541, 8.031, 0.567], [6.444, 6.209, 6.305], [9.139, 6.899, 6.506], [3.483, 2.093, 2.664], [2.572, 0.568, 0.406], [3.197, 1.368, 8.02], [8.872, 0.192, 8.461], [3.625, 5.746, 6.185], [9.147, 3.766, 6.532], [8.285, 8.266, 3.039], [7.479, 2.059, 10.332], [3.472, 9.608, 6.087], [2.885, 7.682, 8.402], [6.745, 5.501, 3.423], [3.546, 8.115, 1.079]], "Y": [[3.279, 5.146, 2.689], [0.051, 3.342, 3.262], [9.665, 0.096, 1.51], [8.129, 5.259, 9.483], [0.501, 2.836, 9.512], [5.982, 9.824, 7.803], [8.464, 1.038, 5.106], [5.859, 3.347, 7.438], [5.481, 9.88, 3.592], [1.25, 7.538, 4.045]]}}, "structure_relaxed_by_dft": {"cubic_cell_side_angstrom": 10.358, "positions_angstrom": {"O": [[8.13, 10.123, 7.068], [6.685, 5.225, 5.012], [1.071, 1.081, 0.57], [4.938, 6.784, 6.088], [9.447, 9.28, 9.437], [7.32, 4.036, 2.827], [4.851, 1.406, 7.909], [7.006, 6.547, 0.465], [7.879, 6.736, 3.248], [9.991, 2.952, 5.449], [9.84, 4.575, 0.441], [7.554, 7.384, 6.335], [2.743, 0.592, 6.63], [4.819, 3.149, 2.77], [2.828, 6.316, 7.518], [0.527, 5.605, 2.68], [3.747, 8.753, 7.538], [6.588, 1.839, 1.319], [9.886, 8.594, 2.814], [9.663, 1.397, 3.247], [2.641, 8.82, 4.979], [2.708, 5.832, 4.812], [3.472, 7.543, 9.91], [9.503, 3.958, 8.109], [5.04, 9.806, 5.697], [6.664, 5.384, 7.683], [2.808, 7.244, 2.222], [9.147, 5.321, 6.025], [7.487, 0.757, 9.267], [0.149, 7.051, 0.233], [3.021, 0.258, 9.259], [4.228, 4.292, 6.436], [6.28, 8.7, 9.529], [10.18, 7.704, 5.672], [6.677, 1.566, 3.878], [5.094, 8.414, 1.492], [7.69, 9.358, 4.104], [2.287, 3.031, 3.072], [3.516, 1.713, 1.075], [5.343, 5.873, 2.818], [6.941, 3.345, 9.537], [7.723, 2.851, 6.439], [9.376, 6.939, 8.18], [10.03, 1.229, 8.233], [1.342, 8.22, 8.533], [7.6, 8.867, 1.605], [2.696, 9.525, 1.197], [3.855, 0.771, 3.482], [9.012, 2.015, 0.457], [2.06, 4.987, 0.706], [2.405, 2.641, 8.424]], "Si": [[6.402, 2.672, 2.725], [0.611, 5.6, 1.015], [10.288, 7.872, 9.199], [6.505, 8.05, 0.599], [6.431, 6.195, 6.295], [9.124, 6.885, 6.496], [3.54, 2.079, 2.666], [2.587, 0.572, 0.406], [3.195, 1.333, 8.019], [8.876, 0.197, 8.45], [3.619, 5.746, 6.173], [9.101, 3.762, 6.561], [8.31, 8.293, 3.043], [7.49, 2.048, 10.319], [3.451, 9.585, 6.09], [2.867, 7.672, 8.399], [6.763, 5.524, 3.411], [3.499, 8.123, 1.082]], "Y": [[3.324, 5.144, 2.662], [0.164, 3.384, 3.407], [9.716, 0.166, 1.511], [8.096, 5.258, 9.506], [0.5, 2.856, 9.466], [5.989, 9.797, 7.796], [8.51, 1.054, 5.114], [5.814, 3.335, 7.472], [5.538, 9.872, 3.597], [1.242, 7.506, 4.037]]}}, "run_times": ["a learned potential's quench at 7 K/ps in LAMMPS, 4 melts to a run, 4 runs (401 to 404 atoms): 5,010 to 5,789 s each on 4 vCPUs (AMD EPYC).", "a learned potential's quench of 6 small cells in LAMMPS (79 atoms): 173 s on 4 vCPUs (AMD EPYC).", "r²SCAN relaxation, 6 runs (79 to 82 atoms): 19 to 78 s each on 16 vCPUs (AMD EPYC, Intel Xeon).", "r²SCAN single point, 6 runs (79 to 82 atoms): 6 to 10 s each on 16 vCPUs (AMD EPYC).", "HSE06 single point, 6 runs (79 to 82 atoms): 12 to 36 s each on 16 vCPUs (AMD EPYC)."]}